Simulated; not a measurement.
{"property": "nucleation of a metal on a surface: a small cluster, flat against heaped", "metal": "Ta", "atoms": 6, "substrate": "Cu(111)", "series": ["Ta clusters on Cu(111), by the number of atoms", "Clusters of 6 atoms on Cu(111), by the metal", "Clusters of 6 Ta atoms, by the substrate"], "slab": "The slab was cut from the bulk crystal, and its lowest 32 atoms are held. Its cell has 64 atoms.", "method": "Plane-wave PAW DFT, with a dipole correction, a 3×3 k-mesh and 0.15 eV of Gaussian smearing, from which the energies are extrapolated to none. r²SCAN+rVV10 (cutoff 450 eV) chose the structures. RPBE (420 eV) and PBEsol (420 eV) relaxed those again wherever they give a value, with no wider search. Each of these has its own lattice constant. In the DFT code each final energy had a search for lower electronic states with collinear spins, which doesn't try every magnetic order. There is no spin–orbit, zero-point or thermal term, and no vibrations were calculated. The free atom is in each method's lowest state, which needn't be the real atom's.", "search": "The learned potentials PET-MAD-S v1.6.0 and PET-OMat-S v1.0.0 (with D3) relaxed 200 random, grown and altered starts, and any that split or came within 4.3 Å of its periodic image was dropped. r²SCAN+rVV10 at 450 eV on a 2×2 k-mesh shifted off Γ began to relax 13 of their low structures, and went on with 5, of which 3 had the full settings. A potential also chose some of the relaxations' steps, but every structure here ends on DFT's own forces (at most 0.06 eV/Å, or 0.08 in the other relaxed methods).", "definitions": "A cluster is heaped if an atom sits on top of others, or stands over 1.2 Å above one and clearly further from the slab, so an upright one counts. Any other is called flat, and can be tilted, puckered or even three-dimensional. Either may be a saddle. One under which a bond of the slab has parted counts apart, as reacted. Reactions, alloying and defects weren't searched for. But for their difference, the energies are of the lower of flat and heaped, and a positive binding is a gain.", "known_errors": "This method missed our own marks against measurements. In r²SCAN+rVV10, dimers' binding on metals had a median error of 47% (0.09 eV; always guessing the measured median gives 34%), too strong in 6 of 14, with the right sign in 10 of 11 changes over 0.1 eV. Lone atoms' binding, nearly all on metals, had a median error of 26% (0.53 eV; always guessing the measured median gives 15%), too strong in 21 of 26, with the right sign in 48 of 62 changes over 0.1 eV. Whether the flat cluster of six is the lower gave the observed wetting in 50 of 59 pairs, and wrongly said 'wets' in 9 and 'does not wet' in 0, while guessing that metals alone are wetted gets 50. No nitride, silica or passivated face was among these. A search of twice the effort from another seed, on 25 random pairs of this sort, ended over 0.1 eV lower for 8 of 129 structures and as much higher for 1 (by at most 1.2 eV, or 11% of that one's binding against free atoms). It found 6 forms that the first hadn't, and missed 3. With a denser mesh (and a metal one layer thicker) or a wider sheet, the binding per atom of 12 clusters of four against free atoms moved by at most 0.09 eV (2%). Heaped less flat moved by at most 0.11 eV (10% of its mean size), but for one case whose new search missed the lowest heap, by 2.0 eV.", "doubts": ["Some of these results are doubtful; see the notes after them."], "energies_eV": {"heaped less flat, for the whole cluster (positive if flat is lower)": {"r²SCAN+rVV10": -0.57, "RPBE": -0.65, "PBEsol": -0.45}, "binding per atom, against lone adatoms": {"r²SCAN+rVV10": 2.38, "RPBE": 2.38, "PBEsol": 2.53}, "binding of the last atom, against a lone adatom": {"r²SCAN+rVV10": 3.13, "RPBE": 2.74, "PBEsol": 3.18}, "energy per atom over the bulk metal": {"r²SCAN+rVV10": 1.85, "RPBE": 1.76, "PBEsol": 1.82}, "binding per atom, against free atoms": {"r²SCAN+rVV10": 6.46, "RPBE": 5.71, "PBEsol": 7.11}, "binding against two clusters, of 4 and 2 atoms": {"r²SCAN+rVV10": 3.58, "RPBE": 3.36, "PBEsol": 3.46}, "binding against two clusters, of 3 and 3 atoms": {"r²SCAN+rVV10": 3.28, "RPBE": 2.97, "PBEsol": 3.17}}, "agreement_on_the_sign": {"heaped less flat, for the whole cluster (positive if flat is lower)": "all 3 methods agree", "binding per atom, against lone adatoms": "all 3 methods agree"}, "structures_in_r²SCAN+rVV10": {"surface_cell_ang": [[10.07, 0.0], [5.04, 8.72]], "flat": {"shape": "planar", "raised_atoms": 0, "distances_between_neighbours_ang": [2.48, 2.48, 2.57, 2.58, 2.61, 2.62, 2.74, 2.74, 2.84], "each_atom's_nearest_in_the_slab_ang": ["Cu 2.54, Cu 2.67", "Cu 2.46, Cu 2.62, Cu 2.66", "Cu 2.65, Cu 2.68, Cu 2.88", "Cu 2.64, Cu 2.69, Cu 2.92", "Cu 2.53, Cu 2.66", "Cu 2.47, Cu 2.61, Cu 2.69, Cu 2.78"], "heights_over_the_clean_slab's_highest_atom_but_H_ang": [2.2, 2.0, 2.36, 2.36, 2.2, 2.02], "largest_move_of_a_slab_atom_but_H_ang": 0.86, "bader_charge_e": 2.06, "atoms'_Hirshfeld_moments_muB": [-0.1, 0.4, 0.1, 0.1, -0.1, 0.4], "moment_of_the_cell_muB": 0.8, "work_function_eV": 3.8, "binding_within_the_cluster_lifted_off_and_frozen_eV": 22.64, "binding_of_that_frozen_cluster_to_the_slab_eV": 15.54, "distance_to_its_periodic_image_ang": 5.0, "atoms_from_its_middle_ang": ["Ta -1.73 1.42 0.01", "Ta -0.18 3.35 -0.19", "Ta 0.98 1.03 0.17", "Ta -0.98 -1.03 0.17", "Ta 1.73 -1.42 0.01", "Ta 0.18 -3.35 -0.17"], "nearest_slab_atoms_ang": ["Cu -0.06 4.53 -2.35", "Cu -0.03 -4.50 -2.34", "Cu 1.22 -2.28 -2.32", "Cu -1.28 2.31 -2.32", "Cu -1.29 -2.25 -2.15", "Cu 1.23 2.27 -2.16", "Cu 2.48 0.05 -2.08", "Cu -2.52 -0.03 -2.08", "Cu -0.02 0.01 -2.11", "Cu 2.50 -4.35 -1.33", "Cu 3.70 -2.14 -2.06", "Cu -3.75 2.17 -2.04", "Cu 2.48 4.37 -1.98"]}, "heaped": {"shape": "three-dimensional", "raised_atoms": 1, "distances_between_neighbours_ang": [2.62, 2.64, 2.64, 2.65, 2.65, 2.68, 2.69, 2.69, 2.75, 2.76], "each_atom's_nearest_in_the_slab_ang": ["Cu 2.48, Cu 2.56", "Cu 2.91", "Cu 2.60, Cu 2.60, Cu 2.64", "Cu 2.50, Cu 2.62, Cu 2.80", "Cu 2.50, Cu 2.61, Cu 2.81", "Cu 2.59, Cu 2.59, Cu 2.64"], "heights_over_the_clean_slab's_highest_atom_but_H_ang": [2.14, 3.41, 2.08, 2.17, 2.16, 2.07], "largest_move_of_a_slab_atom_but_H_ang": 0.59, "bader_charge_e": 2.03, "atoms'_Hirshfeld_moments_muB": [0.0, 0.0, 0.0, 0.0, 0.0, 0.0], "moment_of_the_cell_muB": 0.0, "work_function_eV": 3.64, "binding_within_the_cluster_lifted_off_and_frozen_eV": 23.7, "binding_of_that_frozen_cluster_to_the_slab_eV": 15.05, "distance_to_its_periodic_image_ang": 5.7, "atoms_from_its_middle_ang": ["Ta -1.15 1.99 -0.20", "Ta 0.00 0.00 1.07", "Ta -0.23 -2.27 -0.26", "Ta 1.59 1.72 -0.16", "Ta -2.28 -0.52 -0.18", "Ta 2.08 -0.92 -0.27"], "nearest_slab_atoms_ang": ["Cu -1.63 2.84 -2.48", "Cu -2.73 0.66 -2.34", "Cu 0.82 2.71 -2.33", "Cu -0.15 0.29 -1.83", "Cu 1.02 -1.75 -2.48", "Cu 2.28 0.54 -2.40", "Cu -1.58 -1.70 -2.40", "Cu -0.32 -3.90 -2.33", "Cu 3.56 -1.65 -2.34", "Cu -4.02 -1.59 -2.22", "Cu 3.41 2.71 -2.21"]}}, "lone_adatom": {"binding_against_the_free_atom_eV": {"r²SCAN+rVV10": 4.08, "RPBE": 3.33, "PBEsol": 4.58}, "in_r²SCAN+rVV10": {"each_atom's_nearest_in_the_slab_ang": ["Cu 2.37, Cu 2.37, Cu 2.64, Cu 2.72"], "heights_over_the_clean_slab's_highest_atom_but_H_ang": [1.8], "largest_move_of_a_slab_atom_but_H_ang": 0.19, "bader_charge_e": 0.67, "atoms'_Hirshfeld_moments_muB": [1.8], "moment_of_the_cell_muB": 2.5, "work_function_eV": 4.0}}, "free_atom's_unpaired_electrons": {"r²SCAN+rVV10": 3.0, "RPBE": 3.0, "PBEsol": 3.0}, "bulk_metal_cohesive_energy_eV": {"r²SCAN+rVV10": 8.31, "RPBE": 7.48, "PBEsol": 8.93}, "clean_slab_in_r²SCAN+rVV10": {"work_function_eV": 4.93}, "other_runs": "Those of the lone adatom, the clean slab and the other references are in this pair's record of two atoms, and each smaller cluster's in its own.", "notes_on_the_results": {"doubts": ["With 6 Ta a learned potential gave a lower structure that came too near its periodic image, such as an endless chain, so a larger cell may hold a lower and longer shape.", "With 3 Ta a reacted structure lies lower in r²SCAN+rVV10, so the intact ones that the energies use are only metastable."]}, "run_times": ["search for a cluster's structures on the learned potential PET-MAD-S v1.6.0 (70 atoms): 615 s on 8 vCPUs (AMD EPYC).", "search for a cluster's structures on the learned potential PET-OMat-S v1.0.0 (70 atoms): 278 s on 8 vCPUs (AMD EPYC).", "r²SCAN+rVV10 points of a first look at a cluster (first steps chosen on PET-MAD-S v1.6.0, corrected to them), in the DFT code, 5 runs (70 atoms): 83 to 252 s each on 8 vCPUs (AMD EPYC, Intel Xeon).", "r²SCAN+rVV10 points of a first look at a cluster (first steps chosen on PET-OMat-S v1.0.0, corrected to them), in the DFT code, 8 runs (70 atoms): 75 to 168 s each on 8 vCPUs (AMD EPYC, Intel Xeon).", "r²SCAN+rVV10 points that relax a cluster, with the search for lower states (first steps chosen on PET-MAD-S v1.6.0, corrected to them), in the DFT code (70 atoms): 951 s on 16 vCPUs (AMD EPYC).", "r²SCAN+rVV10 points that relax a cluster, with the search for lower states (first steps chosen on PET-OMat-S v1.0.0, corrected to them), in the DFT code, 2 runs (70 atoms): 1,027 to 1,152 s each on 16 vCPUs (AMD EPYC, Intel Xeon).", "RPBE points that relax a cluster, with the search for lower states (first steps chosen on PET-MAD-S v1.6.0, corrected to them), in the DFT code (70 atoms): 605 s on 16 vCPUs (AMD EPYC).", "PBEsol points that relax a cluster, with the search for lower states (first steps chosen on PET-MAD-S v1.6.0, corrected to them), in the DFT code (70 atoms): 708 s on 16 vCPUs (Intel Xeon).", "r²SCAN+rVV10 single points of a cluster lifted off its slab, with the search for lower states, in the DFT code, 2 runs (6 atoms): 762 to 881 s each on 8 vCPUs (AMD EPYC).", "RPBE points that relax a cluster, with the search for lower states (first steps chosen on PET-OMat-S v1.0.0, corrected to them), in the DFT code (70 atoms): 358 s on 16 vCPUs (AMD EPYC).", "PBEsol points that relax a cluster, with the search for lower states (first steps chosen on PET-OMat-S v1.0.0, corrected to them), in the DFT code (70 atoms): 236 s on 16 vCPUs (AMD EPYC)."]}